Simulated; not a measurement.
{"property": "ideal tensile strength", "host": "In", "host_structure": "body-centred tetragonal", "load": "tension along [0 0 1]", "series": ["Ideal strengths of body-centred tetragonal In", "The ideal strength of body-centred tetragonal crystals in tension along [0 0 1]"], "definition": "The crystal is stretched along [0 0 1], which is z, with its atoms and the other five stresses relaxed. The x axis is along [1 0 0]. The ideal strength is the first peak of the true stress against the engineering strain, along a path that keeps the cell's periodicity and the symmetry that the load leaves. It is an upper bound for a crystal with no defects, and real ones usually fail far below it.", "method": "r²SCAN, PBEsol and RPBE each relaxed the crystal and followed its own path, in VASP 6.6.1 (a patched build), in a cell of 1 atom with 27,000 k-points and Methfessel–Paxton smearing of 0.4 eV. All values are from plane waves to 600 eV and the PAW dataset In_d_GW. Stresses were corrected for the basis's Pulay stress. An optimiser of ours relaxed whatever the load's symmetry leaves free, until what was left should change the stress by about 1% or 0.02 GPa, though a point, even the peak, can be some 6% high where the crystal is about to give way. The highest point was then nudged, within that symmetry, and relaxed again more tightly. A fall of under 2% or 0.12 GPa isn't counted as a peak. The peak is the highest calculated point, so its strain can be off by half a step, and its stress can be about 2% low. The runs had no spin. There is no spin–orbit coupling, zero-point motion or temperature.", "known_errors": "On the cases calculated so far, the main method missed its check against published measurements, most of them taken from abstracts or at second hand: the limit in tension should be at least the strength of the best whiskers, nanowires and sheets, and was 2.4 times that at the median of 31 axes. But it was over 10% below in 5, mostly fcc metals along [1 1 0], whose measurements are themselves doubtful. Over all, the order was right in 84% of the pairs whose measurements differ by over 30%. In a sample of cases, a finer k-mesh with less smearing moved most peaks by under 1%, but several metals' by up to 7%. Where a curve pauses, the mesh can also decide whether that pause counts as the first peak, and so change the value severalfold. Single points in a second code, our DFT code, on the same structures gave most peak stresses within 2%, and all over 1 GPa within 6%. A metal's first slope is less certain than its peak. ", "peak_stress_GPa": {"r2SCAN": 4.57, "PBEsol": 5.67, "RPBE": 3.56}, "agreement": "The methods span 2.11 GPa, or 46% of their mean size.", "strain_at_the_peak_percent": {"r2SCAN": 40.0, "PBEsol": 40.0, "RPBE": 45.0}, "how_the_path_ends": {"r2SCAN, PBEsol and RPBE": "The stress passes through a smooth peak."}, "earlier_instability": "Whether a distortion that the path forbids sets in earlier wasn't tested.", "peak_stress_over_modulus_under_this_load_r2SCAN": 0.423, "unstrained_crystal": {"space_group": "I4/mmm (139)", "conventional_cell_to_which_the_indices_refer": {"r2SCAN": {"a_ang": 3.227, "c_ang": 5.043}, "PBEsol": {"a_ang": 3.222, "c_ang": 4.916}, "RPBE": {"a_ang": 3.437, "c_ang": 4.865}}, "modulus_under_this_load_from_the_elastic_constants_r2SCAN_GPa": 10.8, "the_same_from_a_parabola_through_the_path's_first_three_points_r2SCAN_GPa": 11.0, "structure_r2SCAN": {"cell_ang": [[-1.614, 1.614, 2.522], [1.614, -1.614, 2.522], [1.614, 1.614, -2.522]], "atoms_ang": ["In 0.000 0.000 0.000"]}}, "path_r2SCAN": {"columns": ["strain_percent", "stress_GPa", "energy_meV_per_atom", "volume_change_percent", "strain_along_x_percent", "strain_along_y_percent", "the_In–In_bond_that_stretches_most_ang"], "rows": ["0.0 | 0.0 | 0.0 | 0.0 | 0.0 | 0.0 | 3.401", "1.0 | 0.12 | 0.1 | 0.1 | -0.4 | -0.4 | 3.413", "2.5 | 0.34 | 0.6 | 0.4 | -1.0 | -1.0 | 3.432", "5.0 | 0.75 | 2.8 | 0.9 | -1.9 | -1.9 | 3.467", "7.5 | 1.2 | 6.6 | 1.7 | -2.7 | -2.7 | 3.504", "10.0 | 1.68 | 12.0 | 2.6 | -3.4 | -3.4 | 3.543", "12.5 | 2.15 | 19.3 | 3.6 | -4.0 | -4.0 | 3.584", "15.0 | 2.56 | 28.1 | 4.7 | -4.6 | -4.6 | 3.626", "17.5 | 2.93 | 38.2 | 5.9 | -5.1 | -5.1 | 3.671", "20.0 | 3.28 | 49.6 | 7.3 | -5.5 | -5.5 | 3.716", "22.5 | 3.61 | 62.2 | 8.8 | -5.8 | -5.8 | 3.764", "25.0 | 3.88 | 75.7 | 10.4 | -6.0 | -6.0 | 3.813", "27.5 | 4.12 | 90.2 | 12.2 | -6.2 | -6.2 | 3.862", "30.0 | 4.3 | 105.3 | 14.0 | -6.4 | -6.4 | 3.913", "32.5 | 4.44 | 120.9 | 15.8 | -6.5 | -6.5 | 3.964", "35.0 | 4.52 | 136.9 | 17.6 | -6.7 | -6.7 | 4.016", "37.5 | 4.56 | 153.0 | 19.5 | -6.8 | -6.8 | 4.068", "40.0 | 4.57 | 169.2 | 21.4 | -6.9 | -6.9 | 4.12", "42.5 | 4.56 | 185.4 | 23.3 | -7.0 | -7.0 | 4.173", "45.0 | 4.53 | 201.5 | 25.2 | -7.1 | -7.1 | 4.227", "47.5 | 4.48 | 217.3 | 27.2 | -7.1 | -7.1 | 4.281", "50.0 | 4.42 | 233.0 | 29.2 | -7.2 | -7.2 | 4.335"]}, "path_PBEsol_strain_percent_and_stress_GPa": "0.0 0.01; 1.0 0.11; 2.5 0.34; 5.0 0.84; 7.5 1.39; 10.0 1.98; 12.5 2.59; 15.0 3.15; 17.5 3.64; 20.0 4.07; 22.5 4.45; 25.0 4.8; 27.5 5.09; 30.0 5.32; 32.5 5.49; 35.0 5.6; 37.5 5.66; 40.0 5.67; 42.5 5.64; 45.0 5.59; 47.5 5.51", "path_RPBE_strain_percent_and_stress_GPa": "0.0 0.0; 1.0 0.01; 2.5 0.02; 5.0 0.12; 7.5 0.36; 10.0 0.67; 12.5 1.04; 15.0 1.4; 17.5 1.77; 20.0 2.11; 22.5 2.42; 25.0 2.68; 27.5 2.91; 30.0 3.09; 32.5 3.26; 35.0 3.38; 37.5 3.47; 40.0 3.53; 42.5 3.56; 45.0 3.56; 47.5 3.54; 50.0 3.5; 52.5 3.44; 55.0 3.38", "at_the_highest_stress_r2SCAN": {"space_group": "I4/mmm (139)", "stresses_xx_yy_zz_yz_xz_xy_GPa_tension_positive": [0.0, 0.0, 4.57, 0.0, 0.0, 0.0], "bonds_in_the_cell_with_their_lengths_unstrained_and_here_ang": ["4 In–In: 3.40 to 4.12", "2 In–In: 3.23 to 3.00"], "structure": {"cell_ang": [[-1.502, 1.502, 3.53], [1.502, -1.502, 3.53], [1.502, 1.502, -3.53]], "atoms_ang": ["In 0.000 0.000 0.000"]}}, "run_times": ["r²SCAN relaxation of the crystal, in VASP (1 atoms): 994 s on 16 vCPUs (AMD EPYC).", "r²SCAN relaxations along the path, in VASP, 3 runs (1 atoms): 1,162 to 1,292 s each on 16 vCPUs (AMD EPYC).", "r²SCAN phonons and stiffness of the unstrained crystal, in VASP (32 atoms): 9,486 s on 32 vCPUs (AMD EPYC).", "PBEsol relaxation of the crystal, in VASP (1 atoms): 241 s on 16 vCPUs (AMD EPYC).", "PBEsol relaxations along the path, in VASP (1 atoms): 1,126 s on 16 vCPUs (Intel Xeon).", "RPBE relaxation of the crystal, in VASP (1 atoms): 546 s on 16 vCPUs (AMD EPYC).", "RPBE relaxations along the path, in VASP (1 atoms): 1,108 s on 16 vCPUs (AMD EPYC)."]}